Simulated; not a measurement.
{"series": "Selective deposition: Mo(C₆H₆)₂ [bis(benzene)molybdenum] on a layer of Hacac [acetylacetone (enol)] on each surface", "what_changes": "the surface", "about": "These values are gathered from the members' own records, and the series may have further members that aren't given here. A pair of members is compared in the methods that have both. The methods disagree on it if two put it in opposite orders, each by more than any stated margin, and it's otherwise too close to tell if one is within that margin. Signs are counted likewise. A percentage is null where the mean size is within the margin. Agreement between methods doesn't show that they're right.", "quantities": [{"quantity": "the whole precursor's adsorption energy on the full layer, in eV", "methods_and_checks": ["Plane-wave PAW DFT on slabs in the DFT code. Learned potentials proposed the structures, r²SCAN+rVV10 converged them, and any other method is a single point on those. Energies have no zero-point terms. Each member has the fastest of its searched reactions, by transition-state theory at 250 °C and 10 Pa, so the sort can change along the series. A product can fall back until its by-product leaves, or until a further step uses it up, which is assumed to take a second. An H atom that splits off an arriving molecule on a metal is assumed not to return. The layer is one packing in a small periodic cell, on an ideal slab, and a missing molecule repeats in every cell. A real layer has a range of gaps, and boundaries and dirt, and can spread aside to make room. A co-reactant can also change it, as by hydrolysing a silane's remaining ligands. So these numbers don't say whether a real film grows. No barrier in a layer has been checked against a measurement. Forty cases on layers were searched again, from another seed and with twice the effort. In r²SCAN+rVV10, 76 bound states moved by 0.06 eV on average (5% of the binding), and three were lower by 0.2 to 0.9 eV. 126 reactions' tops moved by 0.15 eV (13% of their mean distance from the gas's level): 12 were lower by 0.2 to 1.3 eV, and 14 higher by 0.2 to 1.0. So the fastest rate at 250 °C moved over a hundredfold on 17 of 75 faces. Both searches share their potentials and their rules for sites, and can miss the same path. These are calculated steps on ideal slabs, and no forecast of whether or where a film grows, even where the methods agree. A rule that we built on such steps called 22 of 50 published cases of selective deposition rightly (44%), where always saying “no selectivity” gets 25."], "members": [{"member": "amorphous Si₃N₄ with 4.3 NH₂ and 4.3 NH per nm²", "r²SCAN+rVV10": -0.62, "rev-vdW-DF2": -0.55, "optB88-vdW": -0.77, "HSE06-D3(BJ)": -0.63}, {"member": "bare TiN(100)", "r²SCAN+rVV10": -0.6, "rev-vdW-DF2": -0.52, "optB88-vdW": -0.74}]}, {"quantity": "the energy of the fastest reaction's top on the full layer, from the reactants, in eV"}, {"quantity": "the whole precursor's adsorption energy on the layer with one molecule missing, in eV", "methods_and_checks": ["Plane-wave PAW DFT on slabs in the DFT code. Learned potentials proposed the structures, r²SCAN+rVV10 converged them, and any other method is a single point on those. Energies have no zero-point terms. Each member has the fastest of its searched reactions, by transition-state theory at 250 °C and 10 Pa, so the sort can change along the series. A product can fall back until its by-product leaves, or until a further step uses it up, which is assumed to take a second. An H atom that splits off an arriving molecule on a metal is assumed not to return. The layer is one packing in a small periodic cell, on an ideal slab, and a missing molecule repeats in every cell. A real layer has a range of gaps, and boundaries and dirt, and can spread aside to make room. A co-reactant can also change it, as by hydrolysing a silane's remaining ligands. So these numbers don't say whether a real film grows. No barrier in a layer has been checked against a measurement. Forty cases on layers were searched again, from another seed and with twice the effort. In r²SCAN+rVV10, 76 bound states moved by 0.06 eV on average (5% of the binding), and three were lower by 0.2 to 0.9 eV. 126 reactions' tops moved by 0.15 eV (13% of their mean distance from the gas's level): 12 were lower by 0.2 to 1.3 eV, and 14 higher by 0.2 to 1.0. So the fastest rate at 250 °C moved over a hundredfold on 17 of 75 faces. Both searches share their potentials and their rules for sites, and can miss the same path. These are calculated steps on ideal slabs, and no forecast of whether or where a film grows, even where the methods agree. A rule that we built on such steps called 22 of 50 published cases of selective deposition rightly (44%), where always saying “no selectivity” gets 25."], "members": [{"member": "amorphous Si₃N₄ with 4.3 NH₂ and 4.3 NH per nm²", "r²SCAN+rVV10": -0.69, "rev-vdW-DF2": -0.62, "optB88-vdW": -0.91, "HSE06-D3(BJ)": -0.72}, {"member": "bare TiN(100)", "r²SCAN+rVV10": -0.53, "rev-vdW-DF2": -0.44, "optB88-vdW": -0.65}]}, {"quantity": "the energy of the fastest reaction's top on the layer with one molecule missing, from the reactants, in eV"}]}